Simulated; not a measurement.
{"series": "Local modes of N_P–v_Ga in zinc-blende GaP, by charge", "what_changes": "the charge", "about": "These values are gathered from the members' own records, and the series may have further members that aren't given here. A pair of members is compared in the methods that have both. The methods disagree on it if two put it in opposite orders, each by more than any stated margin, and it's otherwise too close to tell if one is within that margin. Signs are counted likewise. A percentage is null where the mean size is within the margin. Agreement between methods doesn't show that they're right.", "quantities": [{"quantity": "the harmonic wavenumber of the highest local vibrational mode of the defect's light atoms and their neighbours, in cm⁻¹", "methods_and_checks": ["Plane-wave PAW DFT in VASP, by finite displacements, in cells of 64 to 224 sites. Each method relaxes the defect itself, on one fixed lattice. A mode counts as local only outside the host's phonon bands, so a defect with none may still vibrate faster than one whose mode lies in a gap between them. Another method's value is for the mode that is highest in r²SCAN, though it may not be that method's own highest. It's r²SCAN's value times their ratio, which may be from a smaller cell or fewer k-points. A small v is a vacancy. For modes of heavier atoms, r²SCAN passed a check against 45 measured lines in semiconductors, with none in an oxide. It found no mode for one. Its harmonic values of the rest were 2.0% off on average and 9% at worst, and its changes between defects in one host were 8% off, with the right sign in 269 of the 270 that were over 3%. HSE06 was about 2% off, and PBEsol and RPBE 3 to 4% too low."], "members": [{"member": "-3", "note": "In r²SCAN it lies 62% above the host's phonon bands. The light atom with the largest share is N (92%), which is nearest to Ga at 1.92 Å and Ga at 1.92 Å.", "r²SCAN": 643.0, "HSE06": 647.0, "PBEsol": 625.0, "RPBE": 612.0}, {"member": "-1", "note": "In r²SCAN it lies 58% above the host's phonon bands. The light atom with the largest share is N (92%), which is nearest to Ga at 1.93 Å and Ga at 1.93 Å.", "r²SCAN": 630.0, "HSE06": 639.0, "PBEsol": 618.0, "RPBE": 604.0}], "agreement": {"margin": 10.0, "all methods": {"on_each_member's_sign": {"agree": 2, "disagree": 0}, "on_each_pair's_order": {"agree": 0, "disagree": 0, "too_close_to_tell": 1}}, "HSE06 against r²SCAN": {"on_each_member's_sign": {"agree": 2, "disagree": 0}, "on_each_pair's_order": {"agree": 0, "disagree": 0, "too_close_to_tell": 1}, "mean_difference": 6.5, "mean_absolute_difference_as_percent_of_the_mean_size": 1.0, "mean_absolute_difference_in_changes_between_members_as_percent_of_their_mean_size": 38.5}, "PBEsol against r²SCAN": {"on_each_member's_sign": {"agree": 2, "disagree": 0}, "on_each_pair's_order": {"agree": 0, "disagree": 0, "too_close_to_tell": 1}, "mean_difference": -15.0, "mean_absolute_difference_as_percent_of_the_mean_size": 2.4, "mean_absolute_difference_in_changes_between_members_as_percent_of_their_mean_size": 46.2}, "RPBE against r²SCAN": {"on_each_member's_sign": {"agree": 2, "disagree": 0}, "on_each_pair's_order": {"agree": 0, "disagree": 0, "too_close_to_tell": 1}, "mean_difference": -28.5, "mean_absolute_difference_as_percent_of_the_mean_size": 4.5, "mean_absolute_difference_in_changes_between_members_as_percent_of_their_mean_size": 38.5}}}]}